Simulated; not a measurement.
{"material": "C2/c Bi₂Se₃O₁₀(110) on Pnma CuSbS₂(001)", "family": "junctions of semiconductors and insulators", "design": {"substrate": "CuSbS2", "film": "Bi2Se3O10", "fit": 1}, "method": "One abrupt interface between two stoichiometric slabs in vacuum, at 0 K, with the film strained to the substrate. Indices are on the axes of each space group's standard setting. Each crystal was relaxed beforehand in r²SCAN+rVV10 in VASP. The learned potential PET-MAD ranked its faces and endings, and with D3 chose the arrangement, and but for magnetic metals and some other magnets set the film's thinning and inner displacements and each slab's far face, which DFT holds as they are. r²SCAN+rVV10 in our DFT code (PAW, 480 eV, dipole correction) relaxed up to 6 Å on each side of the interface, and the same atoms of each slab alone, for up to three pairs of endings. The values are those of the pair with the highest work of separation less the cost of its two cuts, which is the potential's less what the bare slabs gain in DFT. Band edges are those of the unstrained bulk crystals in HSE06, plus any spin–orbit shift, lined up by the atoms' potentials in each slab's middle, and followed to the interface along any field there. The spin–orbit shifts of Bi₂Se₃O₁₀ are HSE06's own, on that build. They're how far the whole zone's edges move, against the mean potential, when the coupling is turned on. The spin–orbit shifts of CuSbS₂ are from r²SCAN in VASP. For CuSbS₂, VASP's first run ended with a residual of over 0.02 in its density, so the shifts are a second's, which left the kinetic energy's density unmixed.", "check_against_measurements": {"summary": "The valence offsets were compared with published measurements on 103 pairs, whatever face was measured, and the conduction offsets on 40, many of them derived from measured gaps. They were 0.91 and 0.93 eV off (root mean square). Half of the valence offsets were within 0.38 eV, but 19 missed by over 1 eV, and the worst by 3.9 eV. Sorted afterwards, those with a face that is said to be made neutral by a partly filled plane, or with a warning of a field, did no better than predicting no change, and those with a gap of over 6 eV were about 1.2 eV off. The work and the dipole are unchecked. About a fifth of the library was added after this comparison: most of its magnets, ordered alloys and semimetals, every crystal of over 24 atoms, and those with Pr, Nd or a noble gas.", "properties": {"valence offset": {"bar": "missed, with a mean error in a change of 0.92 eV, against a bar of 0.35 and 1.76 for predicting no change", "least_change_taken_as_resolved": "0.95 eV"}, "conduction offset": {"bar": "missed, with a mean error in a change of 0.70 eV, against a bar of 0.35 and 1.42 for predicting no change", "least_change_taken_as_resolved": "0.95 eV"}}}, "known_limit": "Our DFT code often warns that a k-mesh, which is shifted off Γ, lacks the crystal's symmetry. For 107 bulk crystals with that warning, the HSE06 gaps were within 0.1 eV of VASP's. Its effect on the slabs is untested.", "warnings": ["Only those faces of Bi₂Se₃O₁₀ that have small cells were tried, so it may have one of lower energy.", "Nothing tests how far the two crystals would react in time, or whether this interface could be grown. Other faces, endings or oxygen contents can give very different values."], "caution": "Some of these results are doubtful; see the notes after them.", "substrate": {"formula": "CuSbS2", "space_group": "Pnma", "lattice_lengths_A": [6.042, 3.769, 14.415], "face": "(001)", "cells_in_the_ending": 1, "outer_planes_before_relaxing": "CuS, S at 1.2 Å, Sb at 1.7 Å", "on_the_relaxed_bare_face": "each element's outermost atom lies at a depth of 0.0 Å for S, 0.6 Å for Cu and 1.6 Å for Sb", "hse06_gap_eV": 1.6, "r2scan_rvv10_gap_without_spin_orbit_coupling_eV": 1.0, "spin_orbit_coupling_included": true, "bare_ionisation_energy_eV": 5.84, "bare_electron_affinity_eV": 4.24}, "film": {"formula": "Bi2Se3O10", "space_group": "C2/c", "lattice_lengths_A": [15.754, 7.417, 8.029], "face": "(110)", "cells_in_the_ending": 1, "outer_planes_before_relaxing": "O, O at 0.3 Å, Se at 0.6 Å, O at 1.0 Å (the cut goes through a plane of O₂, and leaves it partly filled, with O)", "on_the_relaxed_bare_face": "each element's outermost atom lies at a depth of 0.0 Å for O, 0.4 Å for Se and 1.9 Å for Bi", "note": "The lattice lengths are the unstrained crystal's, and the bare levels the strained film's.", "hse06_gap_eV": 4.45, "r2scan_rvv10_gap_without_spin_orbit_coupling_eV": 3.95, "spin_orbit_coupling_included": true, "bare_ionisation_energy_eV": 7.99, "bare_electron_affinity_eV": 3.55}, "fit": "2 cells of Bi₂Se₃O₁₀(110) on 6 of CuSbS₂(001), with [1-12] along [1-20], in 136.6 Å² and 372 atoms; the film is strained by +4.2% and +0.1% in the plane and −1.4% along its normal", "values": {"valence_offset_eV": -2.87, "conduction_offset_eV": -0.01, "work_of_separation_J_per_m2": 0.23, "shortest_distance_across_A": 2.1, "interface_dipole_eV": -0.71, "alignment": "between types I and II, as the two conduction edges are nearly level"}, "standard_errors": {"work_of_separation_J_per_m2": 0.02, "valence_offset_eV": 0.03, "conduction_offset_eV": 0.03, "interface_dipole_eV": 0.41, "shortest_distance_across_A": 0.34}, "definitions": {"valence_offset_eV": "The film's valence edge less the substrate's.", "conduction_offset_eV": "The film's conduction edge less the substrate's.", "work_of_separation_J_per_m2": "The energy to part the interface into two relaxed slabs, with the film still strained.", "shortest_distance_across_A": "The shortest distance between an atom of the substrate and one of the film.", "interface_dipole_eV": "How far joining raises the film's levels against the substrate's, from where a common vacuum level puts them.", "standard_errors": "Rough allowances for tied endings, a field in a slab, charge in r²SCAN's bands or a semimetal's gap on the k-mesh. They aren't statistical, and leave out the method's own error."}, "search": ["the learned potential PET-MAD, with D3's dispersion, relaxed 32 placings of 2 pairs of endings, and has a work of separation of 0.31 J/m² for this one", "CuSbS₂ ends, before relaxing and in one cell of its face, in CuS, S at 1.2 Å, Sb at 1.7 Å", "Bi₂Se₃O₁₀ ends, before relaxing and in one cell of its face, in O, O at 0.3 Å, Se at 0.6 Å, O at 1.0 Å (the cut goes through a plane of O₂, and leaves it partly filled, with O)"], "other_endings": ["in the same DFT with CuSbS₂ ending in Sb, S at 0.5 Å, CuS at 1.6 Å, which ranks 0.03 J/m² behind: valence offset −2.81 eV, conduction offset +0.04 eV, dipole +0.10 eV and work of separation 0.20 J/m², with a bare ionisation energy of 5.08 eV for CuSbS₂ and O–Sb nearest across (its joined cell's furthest atom, of O, moved 1.83 Å; less sure, for a rearranged joined cell)", "another pair of endings ties with the first, in this ranking or in the potential's alone, so its values could have come first"], "bonding": "shortest distance across 2.10 Å (O–Cu, the film's atom first); contacts within 1.17 times their covalent radii and 0.7 Å of both atoms' shortest: O–Cu 2.2 per nm² at 2.10–2.16 Å", "structure": {"cell_A": [[7.538, 6.042, 0.0], [-7.538, 12.085, 0.0], [0.0, 0.0, 61.44]], "symbols": "S Cu S Sb Sb S Cu S S Cu S Sb Sb S Cu S S Cu S Sb Sb S Cu S S Cu S Sb Sb S Cu S S Cu S Sb Sb S Cu S S Cu S Sb Sb S Cu S S Cu S Sb Sb S Cu S S Cu S Sb Sb S Cu S S Cu S Sb Sb S Cu S S Cu S Sb Sb S Cu S S Cu S Sb Sb S Cu S S Cu S Sb Sb S Cu S S Cu S Sb Sb S Cu S S Cu S Sb Sb S Cu S S Cu S Sb Sb S Cu S S Cu S Sb Sb S Cu S S Cu S Sb Sb S Cu S S Cu S Sb Sb S Cu S S Cu S Sb Sb S Cu S S Cu S Sb Sb S Cu S S Cu S Sb Sb S Cu S S Cu S Sb Sb S Cu S S Cu S Sb Sb S Cu S S Cu S Sb Sb S Cu S O O Se O Bi Se O O O O Se O O O Bi Bi O O O Se O O O O Se Bi O Se O O O O Se O Bi Se O O O O Se O O O Bi Bi O O O Se O O O O Se Bi O Se O O O O Se O Bi Se O O O O Se O O O Bi Bi O O O Se O O O O Se Bi O Se O O O O Se O Bi Se O O O O Se O O O Bi Bi O O O Se O O O O Se Bi O Se O O O O Se O Bi Se O O O O Se O O O Bi Bi O O O Se O O O O Se Bi O Se O O O O Se O Bi Se O O O O Se O O O Bi Bi O O O Se O O O O Se Bi O Se O O", "substrate_atoms": 192, "positions_from_the_learned_potential_A": [[-2.83, 8.39, 6.67], [-2.82, 10.49, 7.33], [-0.94, 11.51, 7.76], [-0.94, 7.85, 8.31], [-2.83, 10.48, 10.29], [-2.83, 6.83, 10.75], [-0.94, 7.55, 11.82], [-0.94, 9.82, 11.91], [-0.94, 6.8, 13.97], [-0.94, 10.57, 14.06], [-2.83, 9.82, 15.14], [-2.83, 7.41, 15.63], [-0.94, 10.71, 17.46], [-0.94, 8.31, 17.94], [-2.83, 7.56, 19.03], [-2.83, 11.33, 19.11], [-2.83, 8.31, 21.18], [-2.83, 10.58, 21.27], [-0.94, 11.33, 22.35], [-0.94, 7.69, 22.83], [-2.83, 10.43, 24.67], [-2.83, 6.79, 25.15], [-0.94, 7.55, 26.23], [-0.94, 9.82, 26.32], [-0.94, 6.8, 28.39], [-0.94, 10.57, 28.47], [-2.81, 9.84, 29.52], [-2.83, 7.44, 30.04], [-0.87, 10.77, 32.02], [-1.04, 8.41, 32.61], [-2.96, 7.67, 33.67], [-2.81, 11.44, 33.51], [-2.83, 14.43, 6.67], [4.71, 4.45, 7.33], [6.6, 5.47, 7.76], [-0.94, 13.89, 8.31], [4.71, 4.44, 10.29], [-2.83, 12.87, 10.75], [-0.94, 13.59, 11.82], [-0.94, 15.86, 11.91], [-0.94, 12.84, 13.97], [-0.94, 16.61, 14.06], [-2.83, 15.86, 15.14], [-2.83, 13.46, 15.63], [-0.94, 16.76, 17.46], [-0.94, 14.35, 17.94], [-2.83, 13.6, 19.03], [4.71, 5.28, 19.11], [-2.83, 14.35, 21.18], [4.71, 4.54, 21.27], [6.6, 5.29, 22.35], [-0.94, 13.74, 22.83], [4.71, 4.39, 24.67], [-2.83, 12.84, 25.15], [-0.94, 13.59, 26.23], [-0.94, 15.86, 26.32], [-0.94, 12.84, 28.39], [-0.94, 16.61, 28.47], [4.7, 3.78, 29.51], [-2.81, 13.47, 29.98], [-0.95, 16.83, 31.8], [-0.77, 14.43, 32.36], [-2.74, 13.56, 32.84], [4.78, 5.13, 33.47], [0.94, 2.34, 6.67], [0.94, 4.45, 7.33], [2.83, 5.47, 7.76], [-4.71, 13.89, 8.31], [0.94, 4.44, 10.29], [0.94, 0.79, 10.75], [-4.71, 13.59, 11.82], [2.83, 3.78, 11.91], [-4.71, 12.84, 13.97], [2.83, 4.53, 14.06], [0.94, 3.77, 15.14], [0.94, 1.37, 15.63], [2.83, 4.67, 17.46], [2.83, 2.27, 17.94], [0.94, 1.52, 19.03], [0.94, 5.28, 19.11], [0.94, 2.26, 21.18], [0.94, 4.54, 21.27], [2.83, 5.29, 22.35], [-4.71, 13.74, 22.83], [0.94, 4.39, 24.67], [-6.6, 12.84, 25.15], [-4.71, 13.59, 26.23], [2.83, 3.78, 26.32], [-4.71, 12.84, 28.39], [2.83, 4.53, 28.47], [0.93, 3.8, 29.53], [0.93, 1.41, 29.96], [2.82, 4.76, 31.92], [2.82, 2.42, 32.58], [0.84, 1.48, 32.78], [0.88, 5.24, 33.52], [0.94, 8.39, 6.67], [0.94, 10.49, 7.33], [2.83, 11.51, 7.76], [2.83, 7.85, 8.31], [0.94, 10.48, 10.29], [0.94, 6.83, 10.75], [2.83, 7.55, 11.82], [2.83, 9.82, 11.91], [2.83, 6.8, 13.97], [2.83, 10.57, 14.06], [0.94, 9.82, 15.14], [0.94, 7.41, 15.63], [2.83, 10.71, 17.46], [2.83, 8.31, 17.94], [0.94, 7.56, 19.03], [0.94, 11.33, 19.11], [0.94, 8.31, 21.18], [0.94, 10.58, 21.27], [2.83, 11.33, 22.35], [2.83, 7.69, 22.83], [0.94, 10.43, 24.67], [0.94, 6.79, 25.15], [2.83, 7.55, 26.23], [2.83, 9.82, 26.32], [2.83, 6.8, 28.39], [2.83, 10.57, 28.47], [0.94, 9.82, 29.53], [0.95, 7.43, 30.01], [2.83, 10.88, 32.06], [2.85, 8.43, 32.35], [0.93, 7.51, 33.16], [0.98, 11.42, 33.71], [0.94, 14.43, 6.67], [0.94, 16.53, 7.33], [-4.71, 11.51, 7.76], [-4.71, 7.85, 8.31], [0.94, 16.53, 10.29], [0.94, 12.87, 10.75], [2.83, 13.59, 11.82], [-4.71, 9.82, 11.91], [2.83, 12.84, 13.97], [-4.71, 10.57, 14.06], [0.94, 15.86, 15.14], [0.94, 13.46, 15.63], [-4.71, 10.71, 17.46], [-4.71, 8.31, 17.94], [0.94, 13.6, 19.03], [-6.6, 11.33, 19.11], [0.94, 14.35, 21.18], [-6.6, 10.58, 21.27], [-4.71, 11.33, 22.35], [-4.71, 7.69, 22.83], [0.94, 16.48, 24.67], [0.94, 12.84, 25.15], [2.83, 13.59, 26.23], [-4.71, 9.82, 26.32], [2.83, 12.84, 28.39], [-4.71, 10.57, 28.47], [0.95, 15.86, 29.49], [0.96, 13.48, 30.09], [-4.68, 10.86, 31.8], [-4.67, 8.44, 32.28], [1.09, 13.66, 33.5], [-6.62, 11.44, 33.4], [4.71, 8.39, 6.67], [4.71, 10.49, 7.33], [-0.94, 5.47, 7.76], [-0.94, 1.81, 8.31], [4.71, 10.48, 10.29], [4.71, 6.83, 10.75], [6.6, 7.55, 11.82], [-0.94, 3.78, 11.91], [6.6, 6.8, 13.97], [-0.94, 4.53, 14.06], [4.71, 9.82, 15.14], [4.71, 7.41, 15.63], [-0.94, 4.67, 17.46], [-0.94, 2.27, 17.94], [4.71, 7.56, 19.03], [-2.83, 5.28, 19.11], [4.71, 8.31, 21.18], [-2.83, 4.54, 21.27], [-0.94, 5.29, 22.35], [-0.94, 1.65, 22.83], [4.71, 10.43, 24.67], [4.71, 6.79, 25.15], [6.6, 7.55, 26.23], [-0.94, 3.78, 26.32], [6.6, 6.8, 28.39], [-0.94, 4.53, 28.47], [4.7, 9.84, 29.5], [4.7, 7.48, 30.09], [-1.05, 4.82, 31.99], [-1.13, 2.38, 32.44], [4.66, 7.4, 33.4], [-2.86, 5.4, 33.71], [0.06, 8.47, 54.77], [4.96, 5.72, 54.18], [-1.37, 16.69, 54.35], [2.54, 6.88, 53.43], [1.27, 8.68, 52.88], [2.18, 5.19, 53.39], [2.72, 11.05, 53.1], [0.55, 5.2, 52.98], [-2.06, 4.8, 52.97], [-0.9, 16.64, 52.62], [4.02, 10.51, 52.27], [-0.32, 10.48, 52.27], [3.78, 8.89, 52.08], [3.04, 4.87, 51.93], [4.63, 6.46, 51.74], [-0.71, 14.83, 51.24], [1.05, 7.36, 50.95], [0.3, 12.7, 50.72], [4.23, 11.21, 50.77], [-0.05, 11.09, 50.75], [5.26, 4.88, 50.19], [6.12, 7.75, 49.91], [3.44, 6.99, 49.84], [1.31, 10.39, 50.12], [1.87, 7.34, 49.42], [2.74, 3.36, 49.35], [1.33, 5.74, 48.95], [5.43, 5.3, 48.51], [-1.52, 13.86, 48.53], [-0.63, 16.56, 48.26], [3.34, 10.61, 48.18], [4.23, 4.24, 47.9], [4.82, 9.78, 47.92], [1.39, 12.37, 47.49], [0.02, 5.69, 47.1], [0.88, 10.77, 46.93], [1.52, 7.63, 46.56], [-0.73, 2.12, 46.57], [4.27, 7.23, 46.4], [-2.58, 4.16, 46.22], [2.79, 7.02, 45.69], [-1.44, 16.07, 45.67], [2.39, 5.43, 45.51], [1.69, 10.78, 45.42], [3.43, 3.18, 45.17], [5.64, 8.63, 44.74], [-0.16, 4.06, 44.5], [6.68, 6.38, 44.41], [2.97, 7.83, 44.25], [-1.26, 16.88, 44.23], [4.11, 10.66, 43.69], [4.8, 4.58, 43.52], [2.26, 3.65, 43.34], [0.01, 7.2, 43.36], [0.65, 4.06, 42.99], [1.52, 9.14, 42.82], [0.15, 11.53, 42.43], [4.25, 11.09, 41.99], [4.84, 7.57, 42.01], [-1.81, 4.23, 41.75], [2.17, 7.33, 41.66], [3.05, 10.03, 41.39], [3.64, 6.51, 41.41], [0.21, 9.09, 40.97], [-1.16, 2.4, 40.59], [-0.34, 7.51, 40.47], [0.34, 4.27, 39.83], [5.65, 4.78, 39.99], [3.07, 4.03, 39.82], [3.83, 6.95, 39.72], [1.67, 3.71, 39.02], [4.91, 9.63, 39.12], [1.14, 11.27, 39.41], [0.55, 7.51, 38.96], [2.28, 9.26, 38.93], [4.49, 5.44, 38.23], [6.2, 6.91, 37.98], [-2.45, 14.98, 37.52], [1.82, 4.53, 37.58], [-2.47, 4.5, 37.73], [2.66, 7.63, 37.37], [3.45, 10.7, 37.37], [0.89, 9.79, 37.17], [-1.54, 3.83, 36.6], [6.94, 6.54, 36.46], [0.39, 6.48, 36.95], [-1.14, 16.99, 36.39], [2.92, 8.28, 35.75], [4.14, 7.21, 35.34], [1.44, 7.58, 35.19], [0.06, 17.53, 54.77], [-2.58, 8.74, 54.18], [-1.37, 7.63, 54.35], [-5.0, 9.9, 53.43], [-6.26, 11.7, 52.88], [2.18, 14.25, 53.39], [-4.82, 14.08, 53.1], [0.55, 14.26, 52.98], [-2.06, 13.86, 52.97], [-0.9, 7.58, 52.62], [-3.52, 13.53, 52.27], [-0.32, 1.42, 52.27], [-3.76, 11.91, 52.08], [-4.5, 7.89, 51.93], [-2.91, 9.48, 51.74], [-0.71, 5.77, 51.24], [1.05, 16.43, 50.95], [0.3, 3.64, 50.72], [-3.31, 14.23, 50.77], [-0.05, 2.03, 50.75], [-2.28, 7.91, 50.19], [-1.42, 10.77, 49.91], [-4.1, 10.01, 49.84], [1.31, 1.33, 50.12], [-5.67, 10.36, 49.42], [2.74, 12.42, 49.35], [1.33, 14.8, 48.95], [-2.11, 8.32, 48.51], [-1.52, 4.8, 48.53], [-0.63, 7.5, 48.26], [-4.19, 13.63, 48.18], [-3.3, 7.26, 47.9], [-2.72, 12.8, 47.92], [1.39, 3.3, 47.49], [0.02, 14.76, 47.1], [0.88, 1.71, 46.93], [-6.02, 10.65, 46.56], [-0.73, 11.18, 46.57], [-3.27, 10.25, 46.4], [-2.58, 13.23, 46.22], [-4.75, 10.04, 45.69], [-1.44, 7.0, 45.67], [-5.15, 8.45, 45.51], [1.69, 1.71, 45.42], [3.43, 12.24, 45.17], [-1.9, 11.65, 44.74], [-0.16, 13.12, 44.5], [-0.86, 9.41, 44.41], [-4.56, 10.85, 44.25], [-1.26, 7.81, 44.23], [-3.43, 13.69, 43.69], [-2.74, 7.6, 43.52], [2.26, 12.71, 43.34], [0.01, 16.27, 43.36], [0.65, 13.13, 42.99], [-6.02, 12.17, 42.82], [0.15, 2.47, 42.43], [-3.29, 14.11, 41.99], [-2.7, 10.59, 42.01], [-1.81, 13.29, 41.75], [-5.37, 10.35, 41.66], [-4.48, 13.06, 41.39], [-3.9, 9.53, 41.41], [-7.33, 12.12, 40.97], [-1.24, 11.5, 40.6], [-0.29, 16.56, 40.49], [0.21, 13.65, 39.76], [-1.89, 7.97, 40.06], [2.95, 13.18, 39.95], [-3.75, 9.95, 39.7], [1.53, 12.86, 39.18], [-2.72, 12.81, 39.09], [1.43, 2.1, 38.82], [0.53, 16.52, 38.97], [-5.23, 11.96, 38.54], [-3.1, 8.37, 38.2], [-1.7, 10.13, 37.91], [-1.85, 6.0, 38.09], [1.73, 13.31, 37.6], [-2.51, 13.32, 37.53], [-5.0, 9.96, 37.19], [-3.84, 12.73, 36.75], [-6.49, 12.32, 36.79], [-1.08, 12.88, 36.84], [-0.67, 9.8, 36.57], [0.1, 15.08, 37.12], [-1.06, 8.09, 36.56], [-4.76, 9.75, 35.46], [-3.55, 8.59, 35.48], [1.31, 14.85, 35.21]], "relaxed_positions_A": [[-2.83, 8.39, 6.67], [-2.82, 10.49, 7.33], [-0.94, 11.51, 7.76], [-0.94, 7.85, 8.31], [-2.83, 10.48, 10.29], [-2.83, 6.83, 10.75], [-0.94, 7.55, 11.82], [-0.94, 9.82, 11.91], [-0.94, 6.8, 13.97], [-0.94, 10.57, 14.06], [-2.83, 9.82, 15.14], [-2.83, 7.41, 15.63], [-0.94, 10.71, 17.46], [-0.94, 8.31, 17.94], [-2.83, 7.56, 19.03], [-2.83, 11.33, 19.11], [-2.83, 8.31, 21.18], [-2.83, 10.58, 21.27], [-0.94, 11.33, 22.35], [-0.94, 7.69, 22.83], [-2.83, 10.43, 24.67], [-2.83, 6.79, 25.15], [-0.94, 7.55, 26.23], [-0.94, 9.82, 26.32], [-0.94, 6.8, 28.39], [-0.94, 10.57, 28.47], [-2.81, 9.84, 29.57], [-2.83, 7.43, 30.0], [-0.85, 10.75, 32.05], [-0.9, 8.39, 32.65], [-2.84, 7.47, 33.17], [-2.79, 11.39, 33.56], [-2.83, 14.43, 6.67], [4.71, 4.45, 7.33], [6.6, 5.47, 7.76], [-0.94, 13.89, 8.31], [4.71, 4.44, 10.29], [-2.83, 12.87, 10.75], [-0.94, 13.59, 11.82], [-0.94, 15.86, 11.91], [-0.94, 12.84, 13.97], [-0.94, 16.61, 14.06], [-2.83, 15.86, 15.14], [-2.83, 13.46, 15.63], [-0.94, 16.76, 17.46], [-0.94, 14.35, 17.94], [-2.83, 13.6, 19.03], [4.71, 5.28, 19.11], [-2.83, 14.35, 21.18], [4.71, 4.54, 21.27], [6.6, 5.29, 22.35], [-0.94, 13.74, 22.83], [4.71, 4.39, 24.67], [-2.83, 12.84, 25.15], [-0.94, 13.59, 26.23], [-0.94, 15.86, 26.32], [-0.94, 12.84, 28.39], [-0.94, 16.61, 28.47], [4.7, 3.78, 29.57], [-2.82, 13.46, 30.0], [-0.96, 16.78, 31.85], [-0.79, 14.38, 32.41], [-2.74, 13.51, 32.91], [4.75, 5.06, 33.53], [0.94, 2.34, 6.67], [0.94, 4.45, 7.33], [2.83, 5.47, 7.76], [-4.71, 13.89, 8.31], [0.94, 4.44, 10.29], [0.94, 0.79, 10.75], [-4.71, 13.59, 11.82], [2.83, 3.78, 11.91], [-4.71, 12.84, 13.97], [2.83, 4.53, 14.06], [0.94, 3.77, 15.14], [0.94, 1.37, 15.63], [2.83, 4.67, 17.46], [2.83, 2.27, 17.94], [0.94, 1.52, 19.03], [0.94, 5.28, 19.11], [0.94, 2.26, 21.18], [0.94, 4.54, 21.27], [2.83, 5.29, 22.35], [-4.71, 13.74, 22.83], [0.94, 4.39, 24.67], [-6.6, 12.84, 25.15], [-4.71, 13.59, 26.23], [2.83, 3.78, 26.32], [-4.71, 12.84, 28.39], [2.83, 4.53, 28.47], [0.93, 3.79, 29.57], [0.92, 1.39, 29.99], [2.83, 4.69, 31.93], [2.83, 2.33, 32.53], [0.86, 1.43, 32.85], [0.91, 5.17, 33.6], [0.94, 8.39, 6.67], [0.94, 10.49, 7.33], [2.83, 11.51, 7.76], [2.83, 7.85, 8.31], [0.94, 10.48, 10.29], [0.94, 6.83, 10.75], [2.83, 7.55, 11.82], [2.83, 9.82, 11.91], [2.83, 6.8, 13.97], [2.83, 10.57, 14.06], [0.94, 9.82, 15.14], [0.94, 7.41, 15.63], [2.83, 10.71, 17.46], [2.83, 8.31, 17.94], [0.94, 7.56, 19.03], [0.94, 11.33, 19.11], [0.94, 8.31, 21.18], [0.94, 10.58, 21.27], [2.83, 11.33, 22.35], [2.83, 7.69, 22.83], [0.94, 10.43, 24.67], [0.94, 6.79, 25.15], [2.83, 7.55, 26.23], [2.83, 9.82, 26.32], [2.83, 6.8, 28.39], [2.83, 10.57, 28.47], [0.94, 9.83, 29.57], [0.95, 7.44, 30.02], [2.83, 10.79, 32.06], [2.9, 8.33, 32.36], [1.01, 7.39, 33.16], [1.0, 11.34, 33.75], [0.94, 14.43, 6.67], [0.94, 16.53, 7.33], [-4.71, 11.51, 7.76], [-4.71, 7.85, 8.31], [0.94, 16.53, 10.29], [0.94, 12.87, 10.75], [2.83, 13.59, 11.82], [-4.71, 9.82, 11.91], [2.83, 12.84, 13.97], [-4.71, 10.57, 14.06], [0.94, 15.86, 15.14], [0.94, 13.46, 15.63], [-4.71, 10.71, 17.46], [-4.71, 8.31, 17.94], [0.94, 13.6, 19.03], [-6.6, 11.33, 19.11], [0.94, 14.35, 21.18], [-6.6, 10.58, 21.27], [-4.71, 11.33, 22.35], [-4.71, 7.69, 22.83], [0.94, 16.48, 24.67], [0.94, 12.84, 25.15], [2.83, 13.59, 26.23], [-4.71, 9.82, 26.32], [2.83, 12.84, 28.39], [-4.71, 10.57, 28.47], [0.95, 15.87, 29.55], [0.94, 13.48, 30.06], [-4.66, 10.8, 31.86], [-4.7, 8.4, 32.41], [1.04, 13.56, 33.5], [-6.62, 11.39, 33.46], [4.71, 8.39, 6.67], [4.71, 10.49, 7.33], [-0.94, 5.47, 7.76], [-0.94, 1.81, 8.31], [4.71, 10.48, 10.29], [4.71, 6.83, 10.75], [6.6, 7.55, 11.82], [-0.94, 3.78, 11.91], [6.6, 6.8, 13.97], [-0.94, 4.53, 14.06], [4.71, 9.82, 15.14], [4.71, 7.41, 15.63], [-0.94, 4.67, 17.46], [-0.94, 2.27, 17.94], [4.71, 7.56, 19.03], [-2.83, 5.28, 19.11], [4.71, 8.31, 21.18], [-2.83, 4.54, 21.27], [-0.94, 5.29, 22.35], [-0.94, 1.65, 22.83], [4.71, 10.43, 24.67], [4.71, 6.79, 25.15], [6.6, 7.55, 26.23], [-0.94, 3.78, 26.32], [6.6, 6.8, 28.39], [-0.94, 4.53, 28.47], [4.71, 9.85, 29.55], [4.7, 7.47, 30.08], [-0.99, 4.71, 32.02], [-1.11, 2.3, 32.51], [4.66, 7.31, 33.45], [-2.84, 5.3, 33.7], [0.03, 8.49, 54.82], [4.93, 5.75, 54.23], [-1.4, 16.72, 54.39], [2.51, 6.91, 53.48], [1.24, 8.71, 52.93], [2.15, 5.22, 53.44], [2.69, 11.08, 53.15], [0.52, 5.23, 53.03], [-2.08, 4.83, 53.01], [-0.93, 16.67, 52.66], [3.99, 10.54, 52.32], [-0.35, 10.51, 52.32], [3.75, 8.91, 52.13], [3.01, 4.9, 51.97], [4.6, 6.49, 51.79], [-0.74, 14.86, 51.29], [1.02, 7.39, 50.99], [0.28, 12.73, 50.77], [4.2, 11.23, 50.82], [-0.08, 11.12, 50.8], [5.23, 4.91, 50.24], [6.09, 7.78, 49.96], [3.41, 7.01, 49.89], [1.28, 10.42, 50.17], [1.84, 7.37, 49.47], [2.71, 3.39, 49.4], [1.3, 5.76, 48.99], [5.4, 5.33, 48.56], [-1.55, 13.89, 48.58], [-0.66, 16.59, 48.31], [3.31, 10.63, 48.22], [4.2, 4.27, 47.95], [4.79, 9.81, 47.97], [1.36, 12.39, 47.54], [-0.01, 5.72, 47.15], [0.85, 10.8, 46.98], [1.49, 7.66, 46.61], [-0.76, 2.15, 46.62], [4.24, 7.26, 46.45], [-2.61, 4.19, 46.27], [2.76, 7.05, 45.74], [-1.47, 16.09, 45.72], [2.36, 5.46, 45.56], [1.66, 10.8, 45.46], [3.4, 3.2, 45.22], [5.61, 8.66, 44.79], [-0.19, 4.08, 44.55], [6.65, 6.41, 44.46], [2.94, 7.86, 44.3], [-1.29, 16.9, 44.28], [4.08, 10.69, 43.74], [4.77, 4.6, 43.57], [2.24, 3.68, 43.39], [-0.02, 7.23, 43.41], [0.62, 4.09, 43.04], [1.49, 9.17, 42.87], [0.12, 11.56, 42.48], [4.22, 11.12, 42.04], [4.81, 7.59, 42.06], [-1.84, 4.25, 41.79], [2.14, 7.36, 41.71], [3.02, 10.06, 41.43], [3.61, 6.54, 41.45], [0.18, 9.12, 41.02], [-1.2, 2.44, 40.6], [-0.33, 7.51, 40.52], [0.26, 4.34, 39.93], [5.61, 4.82, 40.04], [3.0, 4.15, 39.94], [3.81, 6.99, 39.78], [1.61, 3.78, 39.15], [4.86, 9.7, 39.2], [1.07, 11.31, 39.4], [0.52, 7.53, 39.0], [2.22, 9.29, 38.95], [4.47, 5.48, 38.26], [6.09, 7.02, 38.05], [-2.56, 15.0, 37.54], [1.74, 4.51, 37.67], [-2.51, 4.52, 37.78], [2.63, 7.63, 37.43], [3.4, 10.71, 37.42], [0.89, 9.81, 37.18], [-1.6, 3.78, 36.67], [6.86, 6.69, 36.52], [0.43, 6.51, 36.92], [-1.11, 17.11, 36.5], [3.0, 8.25, 35.8], [4.19, 7.14, 35.48], [1.51, 7.58, 35.23], [0.03, 17.56, 54.82], [-2.61, 8.77, 54.23], [-1.4, 7.65, 54.39], [-5.03, 9.93, 53.48], [-6.29, 11.73, 52.93], [2.15, 14.28, 53.44], [-4.85, 14.1, 53.15], [0.52, 14.29, 53.03], [-2.08, 13.89, 53.01], [-0.93, 7.6, 52.66], [-3.55, 13.56, 52.32], [-0.35, 1.45, 52.32], [-3.78, 11.94, 52.13], [-4.53, 7.92, 51.97], [-2.94, 9.51, 51.79], [-0.74, 5.8, 51.29], [1.02, 16.45, 50.99], [0.28, 3.66, 50.77], [-3.34, 14.25, 50.82], [-0.08, 2.05, 50.8], [-2.31, 7.93, 50.24], [-1.45, 10.8, 49.96], [-4.13, 10.03, 49.89], [1.28, 1.35, 50.17], [-5.7, 10.39, 49.47], [2.71, 12.45, 49.4], [1.3, 14.83, 48.99], [-2.14, 8.35, 48.56], [-1.55, 4.82, 48.58], [-0.66, 7.53, 48.31], [-4.22, 13.65, 48.22], [-3.33, 7.29, 47.95], [-2.75, 12.83, 47.97], [1.36, 3.33, 47.54], [-0.01, 14.78, 47.15], [0.85, 1.73, 46.98], [-6.05, 10.68, 46.61], [-0.76, 11.21, 46.62], [-3.3, 10.28, 46.45], [-2.61, 13.26, 46.27], [-4.78, 10.07, 45.74], [-1.47, 7.03, 45.72], [-5.18, 8.48, 45.56], [1.66, 1.74, 45.46], [3.4, 12.27, 45.22], [-1.93, 11.68, 44.79], [-0.19, 13.15, 44.55], [-0.89, 9.43, 44.46], [-4.59, 10.88, 44.3], [-1.29, 7.84, 44.28], [-3.46, 13.71, 43.74], [-2.77, 7.62, 43.57], [2.24, 12.74, 43.39], [-0.02, 16.29, 43.41], [0.62, 13.15, 43.04], [-6.05, 12.19, 42.87], [0.12, 2.49, 42.48], [-3.32, 14.14, 42.04], [-2.73, 10.61, 42.06], [-1.84, 13.32, 41.79], [-5.4, 10.38, 41.71], [-4.51, 13.08, 41.43], [-3.93, 9.56, 41.45], [-7.36, 12.14, 41.02], [-1.29, 11.53, 40.61], [-0.34, 16.59, 40.53], [0.19, 13.64, 39.98], [-1.91, 7.91, 40.14], [2.93, 13.13, 40.09], [-3.77, 9.96, 39.76], [1.51, 12.9, 39.32], [-2.75, 12.87, 39.17], [1.37, 2.15, 39.07], [0.48, 16.54, 39.03], [-5.31, 12.02, 38.53], [-3.07, 8.34, 38.24], [-1.68, 10.11, 38.0], [-1.88, 6.02, 38.08], [1.71, 13.48, 37.78], [-2.54, 13.35, 37.6], [-5.29, 10.14, 37.16], [-3.84, 12.68, 36.82], [-6.56, 12.67, 36.88], [-1.1, 12.89, 36.96], [-0.69, 9.82, 36.61], [0.11, 15.15, 37.1], [-1.06, 8.11, 36.61], [-4.8, 9.74, 35.47], [-3.55, 8.72, 35.83], [1.34, 14.75, 35.28]], "largest_force_eV_per_A": 0.077}, "notes_on_the_results": {"warnings": ["Bi₂Se₃O₁₀'s bare levels, and so the dipole, are those of its partly filled plane, and may be far from a real surface's. So may the line-up, where the crystals hardly bond.", "The joined cell has rearranged, moving an atom of O in Bi₂Se₃O₁₀ by 1.5 Å, and another search could end elsewhere.", "The comparison with measurements had no search of the whole zone, and took every spin–orbit shift from r²SCAN, so it doesn't test how the edges of Bi₂Se₃O₁₀ are found here."]}, "run_times": ["structure search with the learned potential PET-MAD and D3 (372 atoms): 1,620 s on 16 vCPUs (AMD EPYC).", "r²SCAN+rVV10 potentials and edges of a bulk crystal in our DFT code, 2 runs (16 to 30 atoms): 7 to 12 s each on 16 vCPUs (AMD EPYC).", "HSE06 band edges of a bulk crystal in our DFT code (16 atoms): 11 s on 16 vCPUs (AMD EPYC).", "HSE06 band edges of a bulk crystal in our DFT code (30 atoms): 10 s on 60 vCPUs (AMD EPYC).", "r²SCAN+rVV10 relaxation of a slab in our DFT code, 2 runs (372 atoms): 1,823 to 2,170 s each on 60 vCPUs (Intel Xeon).", "r²SCAN+rVV10 single point of a slab in our DFT code, 2 runs (372 atoms): 375 to 757 s each on 60 vCPUs (Intel Xeon).", "r²SCAN+rVV10 relaxation of a slab in our DFT code, 3 runs (180 to 192 atoms): 425 to 1,029 s each on 16 vCPUs (Intel Xeon).", "r²SCAN+rVV10 single point of a slab in our DFT code, 3 runs (180 to 192 atoms): 138 to 290 s each on 16 vCPUs (Intel Xeon).", "HSE06 band edges of CuSbS₂, at listed points and over the zone, in our DFT code (16 atoms): 25 s on 16 vCPUs (AMD EPYC).", "HSE06 band edges of Bi₂Se₃O₁₀, at listed points and over the zone, in our DFT code (30 atoms): 31 s on 16 vCPUs (Intel Xeon).", "HSE06 band edges of Bi₂Se₃O₁₀ over the zone, without and with spin–orbit coupling, each started from r²SCAN, in our DFT code (30 atoms): 659 s on 16 vCPUs (Intel Xeon)."]}